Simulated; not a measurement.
{"formula": "TaPt5Cu2", "space_group": "I4/mmm", "property": "Bader charges", "method": {"name": "r²SCAN, with Bader's analysis of the density", "program": "our DFT code", "known_error": "In our tests on over 100 crystals, our DFT code's and VASP's mean charges of an element differed by 0.01 e in the median, and by about 0.3 e at most, in perchlorates, where our DFT code's match a calculation with all the electrons."}, "notes": ["A Bader charge is not an oxidation state: in a salt it's usually smaller, and in an alloy it also counts how the atoms share the space.", "Our own script averages the atoms' charges, and gives any maximum of the density on a bond between two like atoms of a non-metal or metalloid to those atoms.", "Electrons between the atoms, as in an electride, count as an atom's unless the density has a maximum there.", "The values leave out spin–orbit coupling."], "values": {"mean_charges_e": {"Ta": 1.88, "Pt": -0.51, "Cu": 0.34}, "mean_basin_volumes_Å3": {"Ta": 11.5, "Pt": 16.8, "Cu": 10.4}}, "structure": {"cell": {"a": 3.988, "c": 14.619}, "sites": [["Ta", "2a", 0, 0, 0], ["Pt", "2b", 0, 0, 0.5], ["Pt", "8g", 0, 0.5, 0.1306], ["Cu", "4e", 0, 0, 0.2525]], "relaxed_in": "r²SCAN", "starting_structure": "a guess, made by putting other elements into a known structure and scaling its cell"}, "ground_state": {"method": "r²SCAN", "program": "our DFT code", "energy_above_hull_meV_per_atom": 7, "magnetic_order": "none"}, "run_times": {"this_property": ["Our DFT code, r²SCAN single point with Bader charges (8 atoms, 800 k-points): 28 s on 4 vCPUs (AMD EPYC)."]}}